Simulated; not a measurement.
{"material": "Fm-3m MgS(100) on I4₁/a BaMoO₄(001)", "family": "junctions of semiconductors and insulators", "design": {"substrate": "BaMoO4", "film": "MgS", "fit": 1}, "method": "One abrupt interface between two stoichiometric slabs in vacuum, at 0 K, with the film strained to the substrate. Indices are on the axes of each space group's standard setting. Each crystal was relaxed beforehand in r²SCAN+rVV10 in VASP. The learned potential PET-MAD ranked its faces and endings, and with D3 chose the arrangement, and but for magnetic metals and some other magnets set the film's thinning and inner displacements and each slab's far face, which DFT holds as they are. r²SCAN+rVV10 in our DFT code (PAW, 480 eV, dipole correction) relaxed up to 6 Å on each side of the interface, and the same atoms of each slab alone, for up to three pairs of endings. The values are those of the pair with the highest work of separation less the cost of its two cuts, which is the potential's less what the bare slabs gain in DFT. Band edges are those of the unstrained bulk crystals in HSE06, plus any spin–orbit shift from r²SCAN in VASP, lined up by the atoms' potentials in each slab's middle, and followed to the interface along any field there.", "check_against_measurements": {"summary": "The valence offsets were compared with published measurements on 103 pairs, whatever face was measured, and the conduction offsets on 40, many of them derived from measured gaps. They were 0.91 and 0.93 eV off (root mean square). Half of the valence offsets were within 0.38 eV, but 19 missed by over 1 eV, and the worst by 3.9 eV. Sorted afterwards, those with a face that is said to be made neutral by a partly filled plane, or with a warning of a field, did no better than predicting no change, and those with a gap of over 6 eV were about 1.2 eV off. The work and the dipole are unchecked. About a fifth of the library was added after this comparison: most of its magnets, ordered alloys and semimetals, every crystal of over 24 atoms, and those with Pr, Nd or a noble gas.", "properties": {"valence offset": {"bar": "missed, with a mean error in a change of 0.92 eV, against a bar of 0.35 and 1.76 for predicting no change", "least_change_taken_as_resolved": "0.95 eV"}, "conduction offset": {"bar": "missed, with a mean error in a change of 0.70 eV, against a bar of 0.35 and 1.42 for predicting no change", "least_change_taken_as_resolved": "0.95 eV"}}}, "known_limit": "Our DFT code often warns that a k-mesh, which is shifted off Γ, lacks the crystal's symmetry. For 107 bulk crystals with that warning, the HSE06 gaps were within 0.1 eV of VASP's. Its effect on the slabs is untested.", "warnings": ["Nothing tests how far the two crystals would react in time, or whether this interface could be grown. Other faces, endings or oxygen contents can give very different values."], "substrate": {"formula": "BaMoO4", "space_group": "I4_1/a", "lattice_lengths_A": [5.588, 5.588, 12.626], "face": "(001)", "cells_in_the_ending": 1, "outer_planes_before_relaxing": "O₂, BaMo at 1.0 Å, O₂ at 2.0 Å", "on_the_relaxed_bare_face": "each element's outermost atom lies at a depth of 0.0 Å for O, 0.9 Å for Ba and 1.0 Å for Mo", "hse06_gap_eV": 5.52, "r2scan_rvv10_gap_without_spin_orbit_coupling_eV": 4.45, "spin_orbit_coupling_included": true, "bare_ionisation_energy_eV": 7.99, "bare_electron_affinity_eV": 2.47}, "film": {"formula": "MgS", "space_group": "Fm-3m", "lattice_lengths_A": [5.18, 5.18, 5.18], "face": "(100)", "cells_in_the_ending": 1, "outer_planes_before_relaxing": "MgS, MgS at 2.6 Å", "on_the_relaxed_bare_face": "each element's outermost atom lies at a depth of 0.0 Å for S and 0.2 Å for Mg", "note": "The lattice lengths are the unstrained crystal's, and the bare levels the strained film's.", "hse06_gap_eV": 3.83, "r2scan_rvv10_gap_without_spin_orbit_coupling_eV": 3.46, "spin_orbit_coupling_included": false, "bare_ionisation_energy_eV": 6.01, "bare_electron_affinity_eV": 2.18}, "fit": "5 cells of MgS(100) on 2 of BaMoO₄(001), with [031] along [110], in 62.5 Å² and 142 atoms; the film is strained by −3.5% and −3.5% in the plane and +2.4% along its normal", "values": {"valence_offset_eV": 2.86, "conduction_offset_eV": 1.17, "work_of_separation_J_per_m2": 0.6, "shortest_distance_across_A": 2.07, "interface_dipole_eV": 0.88, "alignment": "staggered (type II), with the lower conduction edge in BaMoO₄ and the higher valence edge in MgS"}, "standard_errors": {}, "definitions": {"valence_offset_eV": "The film's valence edge less the substrate's.", "conduction_offset_eV": "The film's conduction edge less the substrate's.", "work_of_separation_J_per_m2": "The energy to part the interface into two relaxed slabs, with the film still strained.", "shortest_distance_across_A": "The shortest distance between an atom of the substrate and one of the film.", "interface_dipole_eV": "How far joining raises the film's levels against the substrate's, from where a common vacuum level puts them."}, "search": ["the learned potential PET-MAD, with D3's dispersion, relaxed 32 placings, and has a work of separation of 0.67 J/m² for this one", "BaMoO₄ ends, before relaxing and in one cell of its face, in O₂, BaMo at 1.0 Å, O₂ at 2.0 Å", "MgS ends, before relaxing and in one cell of its face, in MgS, MgS at 2.6 Å"], "other_endings": [], "bonding": "shortest distance across 2.07 Å (Mg–O, the film's atom first); contacts within 1.17 times their covalent radii and 0.7 Å of both atoms' shortest: Mg–O 4.8 per nm² at 2.07–2.22 Å, S–Ba 3.2 per nm² at 3.23–3.24 Å, Mg–Ba 1.6 per nm² at 3.76 Å", "structure": {"cell_A": [[5.588, 5.588, 0.0], [-5.588, 5.588, 0.0], [0.0, 0.0, 50.4]], "symbols": "O O Ba Mo O O O O Ba Mo O O O O Ba Mo O O O O Ba Mo O O O O Ba Mo O O O O Ba Mo O O O O Ba Mo O O O O Ba Mo O O O O Ba Mo O O O O Ba Mo O O O O Ba Mo O O O O Ba Mo O O Mg S Mg S Mg S Mg S Mg S Mg S Mg S Mg S Mg S Mg S Mg S Mg S Mg S Mg S Mg S Mg S Mg S Mg S Mg S Mg S Mg S Mg S Mg S Mg S Mg S Mg S Mg S Mg S Mg S Mg S Mg S Mg S Mg S Mg S Mg S", "substrate_atoms": 72, "positions_from_the_learned_potential_A": [[1.22, 3.56, 7.17], [-1.23, 7.62, 7.17], [-2.8, 5.59, 8.1], [-0.0, 2.79, 8.16], [-0.78, 9.69, 9.11], [0.78, 1.48, 9.1], [-2.09, 7.08, 10.27], [2.09, 4.09, 10.27], [-0.0, 0.0, 11.25], [-2.79, 8.38, 11.25], [1.5, 2.1, 12.24], [-1.5, 9.07, 12.24], [-1.5, 6.28, 13.41], [1.5, 4.9, 13.41], [0.0, 2.79, 14.41], [-2.79, 5.59, 14.41], [-3.49, 6.89, 15.4], [3.49, 4.29, 15.4], [0.69, 4.29, 16.57], [-0.69, 6.89, 16.57], [2.79, 2.79, 17.56], [0.0, 0.0, 17.56], [4.29, 4.9, 18.55], [-4.29, 6.28, 18.55], [1.3, 3.49, 19.73], [-1.3, 7.69, 19.73], [-2.78, 5.63, 20.67], [-0.0, 2.79, 20.72], [-0.75, 9.68, 21.67], [0.6, 1.5, 21.77], [-2.24, 7.03, 22.88], [2.29, 4.06, 23.52], [-0.17, 10.85, 23.96], [-2.89, 8.04, 24.16], [1.35, 1.58, 24.96], [-1.4, 8.19, 25.14], [1.22, 9.15, 7.17], [-1.23, 2.03, 7.17], [2.79, 5.59, 8.1], [-0.0, 8.38, 8.16], [-0.78, 4.1, 9.11], [0.78, 7.07, 9.1], [3.49, 7.08, 10.27], [-3.5, 4.09, 10.27], [-0.0, 5.59, 11.25], [-2.79, 2.79, 11.25], [1.5, 7.69, 12.24], [-1.5, 3.49, 12.24], [4.09, 6.28, 13.41], [-4.09, 4.9, 13.41], [0.0, 8.38, 14.41], [2.79, 5.59, 14.41], [2.1, 6.89, 15.4], [-2.1, 4.29, 15.4], [0.69, 9.88, 16.57], [-0.69, 1.3, 16.57], [-2.79, 2.79, 17.56], [0.0, 5.59, 17.56], [-1.3, 4.9, 18.55], [1.3, 6.28, 18.55], [1.3, 9.07, 19.73], [-1.3, 2.1, 19.73], [2.78, 5.61, 20.72], [-0.01, 8.4, 20.69], [-0.65, 4.11, 21.69], [0.68, 7.1, 21.7], [3.31, 7.11, 23.4], [-3.48, 4.12, 22.66], [0.36, 6.11, 24.12], [-2.56, 3.23, 23.89], [1.78, 8.82, 25.16], [-1.15, 4.08, 24.48], [2.01, 9.14, 43.03], [-1.35, 2.43, 43.23], [-1.35, 2.43, 40.58], [-0.23, 4.67, 40.48], [0.89, 1.32, 37.86], [-1.35, 2.43, 37.86], [-1.35, 2.43, 35.21], [3.12, 5.79, 35.21], [0.89, 1.32, 32.56], [-1.35, 2.43, 32.56], [-1.34, 2.42, 29.86], [0.89, 1.32, 29.92], [0.97, 1.38, 27.08], [-1.34, 2.37, 27.24], [0.89, 1.31, 43.03], [-2.47, 5.79, 43.23], [-2.46, 5.79, 40.58], [-1.35, 8.02, 40.48], [-0.23, 4.67, 37.86], [-2.46, 5.79, 37.86], [-2.46, 5.79, 35.21], [2.01, 9.14, 35.21], [-0.23, 4.67, 32.56], [-2.46, 5.79, 32.56], [-2.48, 5.79, 29.83], [-0.23, 4.66, 29.99], [-0.3, 4.59, 27.51], [-2.43, 5.77, 27.26], [-1.35, 8.02, 43.03], [0.89, 6.9, 43.23], [0.89, 6.9, 40.58], [2.01, 9.14, 40.48], [3.12, 5.79, 37.86], [0.89, 6.9, 37.86], [0.89, 6.9, 35.21], [-0.23, 4.67, 35.21], [3.12, 5.79, 32.56], [0.89, 6.9, 32.56], [0.87, 6.91, 29.89], [3.12, 5.77, 30.0], [3.13, 5.81, 27.54], [0.86, 6.81, 27.26], [3.12, 5.79, 43.03], [-0.23, 10.26, 43.23], [-0.23, 10.26, 40.58], [0.89, 1.32, 40.48], [2.01, 9.14, 37.86], [-0.23, 10.26, 37.86], [-0.23, 10.26, 35.21], [-1.35, 8.02, 35.21], [2.01, 9.14, 32.56], [-0.23, 10.26, 32.56], [-0.2, 10.27, 29.85], [2.01, 9.12, 29.89], [1.99, 9.11, 27.18], [-0.24, 10.33, 27.2], [-0.23, 4.67, 43.03], [2.0, 3.55, 43.23], [2.01, 3.55, 40.58], [3.12, 5.79, 40.48], [-1.35, 8.02, 37.86], [2.01, 3.55, 37.86], [2.01, 3.55, 35.21], [0.89, 1.32, 35.21], [-1.35, 8.02, 32.56], [2.01, 3.55, 32.56], [2.01, 3.53, 29.87], [-1.34, 8.04, 29.89], [-1.34, 8.06, 27.2], [1.99, 3.65, 27.22]], "relaxed_positions_A": [[1.22, 3.56, 7.17], [-1.23, 7.62, 7.17], [-2.8, 5.59, 8.1], [-0.0, 2.79, 8.16], [-0.78, 9.69, 9.11], [0.78, 1.48, 9.1], [-2.09, 7.08, 10.27], [2.09, 4.09, 10.27], [-0.0, 0.0, 11.25], [-2.79, 8.38, 11.25], [1.5, 2.1, 12.24], [-1.5, 9.07, 12.24], [-1.5, 6.28, 13.41], [1.5, 4.9, 13.41], [0.0, 2.79, 14.41], [-2.79, 5.59, 14.41], [-3.49, 6.89, 15.4], [3.49, 4.29, 15.4], [0.69, 4.29, 16.57], [-0.69, 6.89, 16.57], [2.79, 2.79, 17.56], [0.0, 0.0, 17.56], [4.29, 4.9, 18.55], [-4.29, 6.28, 18.55], [1.3, 3.49, 19.73], [-1.3, 7.69, 19.73], [-2.79, 5.63, 20.69], [-0.0, 2.8, 20.72], [-0.74, 9.68, 21.68], [0.6, 1.5, 21.77], [-2.23, 7.05, 22.85], [2.27, 4.07, 23.47], [-0.16, 10.83, 23.99], [-2.89, 8.06, 24.12], [1.36, 1.59, 24.92], [-1.4, 8.21, 25.11], [1.22, 9.15, 7.17], [-1.23, 2.03, 7.17], [2.79, 5.59, 8.1], [-0.0, 8.38, 8.16], [-0.78, 4.1, 9.11], [0.78, 7.07, 9.1], [3.49, 7.08, 10.27], [-3.5, 4.09, 10.27], [-0.0, 5.59, 11.25], [-2.79, 2.79, 11.25], [1.5, 7.69, 12.24], [-1.5, 3.49, 12.24], [4.09, 6.28, 13.41], [-4.09, 4.9, 13.41], [0.0, 8.38, 14.41], [2.79, 5.59, 14.41], [2.1, 6.89, 15.4], [-2.1, 4.29, 15.4], [0.69, 9.88, 16.57], [-0.69, 1.3, 16.57], [-2.79, 2.79, 17.56], [0.0, 5.59, 17.56], [-1.3, 4.9, 18.55], [1.3, 6.28, 18.55], [1.3, 9.07, 19.73], [-1.3, 2.1, 19.73], [2.78, 5.6, 20.78], [-0.0, 8.39, 20.7], [-0.66, 4.11, 21.69], [0.67, 7.09, 21.7], [3.31, 7.1, 23.37], [-3.5, 4.1, 22.63], [0.35, 6.11, 24.13], [-2.58, 3.21, 23.87], [1.77, 8.82, 25.14], [-1.17, 4.07, 24.44], [2.0, 9.15, 43.04], [-1.35, 2.44, 43.24], [-1.35, 2.44, 40.59], [-0.23, 4.68, 40.49], [0.89, 1.32, 37.87], [-1.35, 2.44, 37.87], [-1.35, 2.44, 35.22], [3.12, 5.79, 35.22], [0.89, 1.32, 32.57], [-1.35, 2.44, 32.57], [-1.35, 2.43, 29.89], [0.89, 1.34, 29.89], [0.97, 1.4, 27.1], [-1.34, 2.39, 27.21], [0.88, 1.32, 43.04], [-2.47, 5.79, 43.24], [-2.47, 5.79, 40.59], [-1.35, 8.03, 40.49], [-0.23, 4.68, 37.87], [-2.47, 5.79, 37.87], [-2.47, 5.79, 35.22], [2.0, 9.15, 35.22], [-0.23, 4.68, 32.57], [-2.47, 5.79, 32.57], [-2.48, 5.81, 29.83], [-0.24, 4.67, 29.99], [-0.29, 4.61, 27.52], [-2.43, 5.78, 27.22], [-1.35, 8.03, 43.04], [0.88, 6.91, 43.24], [0.88, 6.91, 40.59], [2.0, 9.15, 40.49], [3.12, 5.79, 37.87], [0.89, 6.91, 37.87], [0.89, 6.91, 35.22], [-0.23, 4.68, 35.22], [3.12, 5.79, 32.57], [0.89, 6.91, 32.57], [0.87, 6.93, 29.91], [3.12, 5.78, 30.0], [3.13, 5.82, 27.54], [0.86, 6.83, 27.25], [3.12, 5.79, 43.04], [-0.23, 10.26, 43.24], [-0.23, 10.26, 40.59], [0.88, 1.32, 40.49], [2.0, 9.15, 37.87], [-0.23, 10.27, 37.87], [-0.23, 10.27, 35.22], [-1.35, 8.03, 35.22], [2.0, 9.15, 32.57], [-0.23, 10.27, 32.57], [-0.2, 10.28, 29.88], [2.01, 9.14, 29.87], [1.99, 9.12, 27.17], [-0.23, 10.35, 27.19], [-0.23, 4.68, 43.04], [2.0, 3.56, 43.24], [2.0, 3.56, 40.59], [3.12, 5.79, 40.49], [-1.35, 8.03, 37.87], [2.0, 3.56, 37.87], [2.0, 3.56, 35.22], [0.89, 1.32, 35.22], [-1.35, 8.03, 32.57], [2.0, 3.56, 32.57], [2.0, 3.54, 29.91], [-1.35, 8.05, 29.87], [-1.34, 8.07, 27.19], [1.99, 3.67, 27.17]], "largest_force_eV_per_A": 0.056}, "run_times": ["structure search with the learned potential PET-MAD and D3 (142 atoms): 236 s on 16 vCPUs (AMD EPYC).", "r²SCAN+rVV10 potentials and edges of a bulk crystal in our DFT code, 2 runs (2 to 12 atoms): 3 to 6 s each on 16 vCPUs (AMD EPYC).", "HSE06 band edges of a bulk crystal in our DFT code, 2 runs (2 to 12 atoms): 4 to 9 s each on 16 vCPUs (AMD EPYC).", "r²SCAN+rVV10 relaxation of a slab in our DFT code, 3 runs (70 to 142 atoms): 31 to 198 s each on 16 vCPUs (AMD EPYC, Intel Xeon).", "r²SCAN+rVV10 single point of a slab in our DFT code, 3 runs (70 to 142 atoms): 23 to 285 s each on 16 vCPUs (AMD EPYC, Intel Xeon)."]}